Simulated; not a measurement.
{"subject": "Diffusion of Ni along the Σ9 (221)[1-10] symmetric tilt boundary of Al (fcc)", "series": ["Solutes and the host's own atoms diffusing along the Σ9 (221)[1-10] symmetric tilt boundary of Al (fcc), in which the moving element changes", "Diffusion of Ni along grain boundaries of Al (fcc), in which the boundary changes", "Diffusion of Ni along the Σ9 (221)[1-10] symmetric tilt boundary of metals, in which the host changes"], "method": "Plane-wave PAW r²SCAN, at a cutoff of 480 eV, with no spin–orbit coupling, zero-point energy, tunnelling or entropy. The periodic cell has 160 sites and one defect, 10.2 Å from its images. Its size is fixed, as are the atoms at its second boundary, 13.7 Å away. The perfect crystal's cell has 108 sites, and meshes that are about as dense. A learned potential proposed the defect's forms and the hops between them, some of several atoms at once, within about 4.5 Å of the boundary. An optimiser of ours then relaxed on r²SCAN's forces the forms that might be lowest, and the forms and saddles of the lowest routes, aiming at 0.03 eV/Å, on 4 k-points and with a Gaussian smearing of 0.25 eV. It passed by those of the host's hops that the potential, corrected by the case's DFT results, put about 0.3 eV or more under their route's top. Hops in which atoms pass from site to site in a ring round the cell were left out. Each relaxed hop was traced from end to end, in steps that move no atom by more than about 1 Å, so a short one may have no points but its ends and its top. No frequencies were calculated. Each energy is a single point on 22 k-points, with a search for lower electronic states, extrapolated from a smearing of 0.15 eV. There the program solves a few k-points and interpolates to the rest, and the search's trials take a coarser mesh. The other methods are such single points on r²SCAN's deciding structures, on 22 k-points, scaled to their own volume of Al: PBEsol (360 eV, lengths × 1.0048) and RPBE (360 eV, lengths × 1.0177). Lengths, charges and moments are r²SCAN's. A route is a chain of hops that carries Ni on without end, at least partly along the named direction, and its migration barrier is its highest point over that defect's lowest form. A guest and its vacancy or extra atom travel together, within about half the cell's width, so routes on which they part are left out. Each activation energy counts from the lowest state in its own cell, so where the boundary binds the mover it can have a higher one than the crystal and still carry more. An activation energy adds the cost of forming that defect from the lowest state of Ni in the same cell, with the host's atoms taken from or given to the perfect crystal.", "known_errors": "In random cases without a gap, a second search, twice as hard and on another potential, changed the easiest direction's value by 0.03 eV on average (2% of the mean value), and by over 0.1 eV in 4 of 32, and the other direction's by 0.02 eV on average (1% of the mean value), and by over 0.1 eV in 3 of 32. In tests, mostly of metals' grain boundaries, a new search in a cell of about twice the area changed the easiest direction's value by 0.15 eV on average (8% of the mean value), and by over 0.1 eV in 7 of 12, and the other direction's by 0.13 eV on average (6% of the mean value), and by over 0.1 eV in 3 of 11. One ordered boundary or interface at 0 K isn't a real one, which is more disordered and has many routes.", "lab_check": "This sort missed its lab check, of activation energies in metals. Differences between guests in one metal were off by 0.41 eV, or 148% of their measured size. Differences between metals' self-diffusion were off by 0.50 eV, or 54% of their measured size. Most guests' measurements are of the triple product, which includes segregation, and were compared with the route's top over the guest in the perfect crystal. The median of three of our higher-energy boundaries stood for a polycrystal. Each was taken in its easiest direction, though a real polycrystal needs the harder ones too.", "clean_boundary": {"method": "r²SCAN", "crystal": "fcc", "sigma": 9, "disorientation_deg": 38.94, "energy_J_m2": 0.585, "excess_volume_A": 0.42, "work_of_separation_J_m2": 1.55, "roomiest_hole_radius_A": 2.22, "roomiest_hole_radius_in_the_bulk_A": 2.0, "repeat_in_coincidence_cells": 1, "found_by": "A search of 1,382 trials on interatomic potentials, ranked by the learned PET-MAD, varied the grains' slide, the boundary's number of atoms and its repeat, at the crystal's composition. r²SCAN relaxed the lowest candidates, and this is the lowest of those that ended soundly, or the simplest that ties with it. Another form lies within 3% of its energy."}, "doubts": ["Some of these results are doubtful; see the notes after them."], "in_the_perfect_crystal": [{"defect": "Ni on a site", "searched": {"PET-MAD": {"starts": 5, "forms": 1}, "r²SCAN": {"forms": 1}}, "forms": [{"form": "A", "Ni": {"neighbours_A": {"Al": [2.74, 2.75, 2.75, 2.75, 2.75, 2.75, 2.75, 2.75, 2.76, 2.76, 2.76, 2.76]}, "next_atom_beyond_those_A": 4.0, "Voronoi_volume_A3": 14.7, "from_the_nearest_Al_site_A": 0.01, "moment_muB": -0.0}, "over_the_lowest_form_eV": {"r²SCAN": 0.0}}], "lowest_form_over_the_lowest_state_of_Ni_here_eV": {"r²SCAN": 0.0, "PBEsol": 0.0, "RPBE": 0.0}}, {"defect": "Ni in place of Al, with one Al vacancy", "searched": {"PET-MAD": {"starts": 20, "forms": 4, "paths": 6}, "r²SCAN": {"forms": 4, "paths": 1}}, "forms": [{"form": "A", "Ni": {"neighbours_A": {"Al": [2.61, 2.66, 2.66, 2.67, 2.68, 2.74, 2.75, 2.75, 2.75, 2.76, 2.78]}, "next_atom_beyond_those_A": 3.9, "Voronoi_volume_A3": 14.9, "from_the_nearest_Al_site_A": 0.16, "moment_muB": -0.0}, "emptiest_Al_site_before_it_was_emptied": {"neighbours_A": {"Al": [2.82, 2.82, 2.82, 2.82, 2.82, 2.82, 2.82, 2.82, 2.82, 2.82, 2.82, 2.82]}, "next_atom_beyond_those_A": 3.99, "Voronoi_volume_A3": 15.9}, "nearest_atom_to_that_site_now_A": 2.67, "Ni_to_that_A": 2.98, "over_the_lowest_form_eV": {"r²SCAN": 0.0}}, {"form": "B", "Ni": {"neighbours_A": {"Al": [2.72, 2.72, 2.73, 2.73, 2.73, 2.75, 2.76, 2.77, 2.77, 2.78, 2.78, 2.81]}, "next_atom_beyond_those_A": 3.97, "Voronoi_volume_A3": 14.8, "from_the_nearest_Al_site_A": 0.05, "moment_muB": 0.0}, "emptiest_Al_site_before_it_was_emptied": {"neighbours_A": {"Al": [2.82, 2.82, 2.82, 2.82, 2.82, 2.82, 2.82, 2.82, 2.82, 2.82, 2.82, 2.82]}, "next_atom_beyond_those_A": 3.99, "Voronoi_volume_A3": 15.9}, "nearest_atom_to_that_site_now_A": 2.78, "Ni_to_that_A": 5.6, "over_the_lowest_form_eV": {"r²SCAN": 0.02}}], "lowest_form_over_the_lowest_state_of_Ni_here_eV": {"r²SCAN": 0.74, "PBEsol": 0.74, "RPBE": 0.63}, "main_hops": [{"hop": 1, "between_forms": ["A", "A"], "atoms_that_move_A": [["Ni", 3.14]], "Ni_at_the_top": {"neighbours_A": {"Al": [2.32, 2.32, 2.5, 2.5, 2.56, 2.56]}, "next_atom_beyond_those_A": 3.52, "Voronoi_volume_A3": 17.4, "moment_muB": 0.0}, "top_over_its_two_ends_eV": {"r²SCAN": [1.01, 1.01]}, "top_over_the_lowest_form_eV": {"r²SCAN": 1.01}}], "lowest_route_in_any_direction": {"hops_in_a_repeat": 4, "repeat_A": 2.83, "highest_hop": 1, "migration_barrier_eV": {"r²SCAN": 1.01, "PBEsol": 0.89, "RPBE": 0.81}}}, {"defect": "Ni as an interstitial, or on a site beside an interstitial Al atom", "searched": {"PET-MAD": {"starts": 39, "forms": 8, "paths": 23}, "r²SCAN": {"forms": 1, "paths": 1}}, "forms": [{"form": "A", "Ni": {"neighbours_A": {"Al": [2.25, 2.25, 2.25, 2.25, 2.26, 2.26]}, "next_atom_beyond_those_A": 3.46, "Voronoi_volume_A3": 11.4, "from_the_nearest_Al_site_A": 1.98, "moment_muB": 0.0}, "over_the_lowest_form_eV": {"r²SCAN": 0.0}}], "lowest_form_over_the_lowest_state_of_Ni_here_eV": {"r²SCAN": 1.17, "PBEsol": 0.83, "RPBE": 0.89}, "main_hops": [{"hop": 1, "between_forms": ["A", "A"], "atoms_that_move_A": [["Ni", 2.81]], "Ni_at_the_top": {"neighbours_A": {"Al": [2.14, 2.14, 2.43, 2.43, 2.43, 2.43]}, "next_atom_beyond_those_A": 3.04, "Voronoi_volume_A3": 12.0, "moment_muB": 0.0}, "top_over_its_two_ends_eV": {"r²SCAN": [1.09, 1.09]}, "top_over_the_lowest_form_eV": {"r²SCAN": 1.09}}], "lowest_route_in_any_direction": {"hops_in_a_repeat": 1, "repeat_A": 2.83, "highest_hop": 1, "migration_barrier_eV": {"r²SCAN": 1.09, "PBEsol": 1.0, "RPBE": 0.93}}}], "at_the_boundary": [{"defect": "Ni on a site", "searched": {"PET-MAD": {"starts": 22, "forms": 6}, "r²SCAN": {"forms": 1}}, "forms": [{"form": "A", "Ni": {"height_A": 0.74, "neighbours_A": {"Al": [2.45, 2.52, 2.52, 2.52, 2.67, 2.67, 2.73, 2.73, 2.77, 2.77]}, "next_atom_beyond_those_A": 3.85, "Voronoi_volume_A3": 13.9, "from_the_nearest_Al_site_A": 0.19, "moment_muB": -0.0}, "over_the_lowest_form_eV": {"r²SCAN": 0.0}}], "lowest_form_over_the_lowest_state_of_Ni_here_eV": {"r²SCAN": 0.44, "PBEsol": 0.4, "RPBE": 0.34}}, {"defect": "Ni in place of Al, with one Al vacancy", "searched": {"PET-MAD": {"starts": 148, "forms": 195, "paths": 886}, "r²SCAN": {"forms": 10, "paths": 10, "further_tops_looked_at": 16}}, "forms": [{"form": "A", "Ni": {"height_A": 1.62, "neighbours_A": {"Al": [2.41, 2.42, 2.51, 2.53, 2.53, 2.54, 2.55, 2.55, 2.63]}, "next_atom_beyond_those_A": 3.53, "Voronoi_volume_A3": 12.8, "from_the_nearest_Al_site_A": 0.49, "moment_muB": 0.0}, "emptiest_Al_site_before_it_was_emptied": {"height_A": 1.24, "neighbours_A": {"Al": [2.68, 2.76, 2.76, 2.8, 2.82, 2.82, 2.82, 2.82, 2.87, 2.87]}, "next_atom_beyond_those_A": 3.53, "Voronoi_volume_A3": 17.5}, "nearest_atom_to_that_site_now_A": 1.79, "Ni_to_that_A": 3.07, "host_atoms_well_off_their_sites": 2, "over_the_lowest_form_eV": {"r²SCAN": 0.0}}, {"form": "B", "Ni": {"height_A": 0.62, "neighbours_A": {"Al": [2.45, 2.46, 2.48, 2.51, 2.55, 2.57, 2.57, 2.6, 2.63]}, "next_atom_beyond_those_A": 3.75, "Voronoi_volume_A3": 13.0, "from_the_nearest_Al_site_A": 0.27, "Bader_charge_e": -3.08, "moment_muB": 0.0}, "emptiest_Al_site_before_it_was_emptied": {"height_A": 0.6, "neighbours_A": {"Al": [2.68, 2.76, 2.76, 2.79, 2.79, 2.8, 2.82, 2.82, 2.82, 2.82]}, "next_atom_beyond_those_A": 3.89, "Voronoi_volume_A3": 16.9}, "nearest_atom_to_that_site_now_A": 2.12, "Ni_to_that_A": 3.05, "host_atoms_well_off_their_sites": 1, "over_the_lowest_form_eV": {"r²SCAN": 0.11}}, {"form": "C", "Ni": {"height_A": 1.82, "neighbours_A": {"Al": [2.35, 2.39, 2.4, 2.41, 2.5, 2.56, 2.58, 2.81, 3.04]}, "next_atom_beyond_those_A": 3.86, "Voronoi_volume_A3": 13.0, "from_the_nearest_Al_site_A": 1.2, "Bader_charge_e": -3.16, "moment_muB": 0.0}, "emptiest_Al_site_before_it_was_emptied": {"height_A": 0.6, "neighbours_A": {"Al": [2.68, 2.76, 2.76, 2.79, 2.79, 2.8, 2.82, 2.82, 2.82, 2.82]}, "next_atom_beyond_those_A": 3.89, "Voronoi_volume_A3": 16.9}, "nearest_atom_to_that_site_now_A": 1.8, "Ni_to_that_A": 3.01, "host_atoms_well_off_their_sites": 2, "over_the_lowest_form_eV": {"r²SCAN": 0.6}}, {"form": "D", "Ni": {"height_A": 0.51, "neighbours_A": {"Al": [2.34, 2.35, 2.36, 2.42, 2.49, 2.54, 2.57, 2.57, 2.85]}, "next_atom_beyond_those_A": 3.89, "Voronoi_volume_A3": 12.3, "from_the_nearest_Al_site_A": 2.06, "Bader_charge_e": -3.87, "moment_muB": 0.0}, "emptiest_Al_site_before_it_was_emptied": {"height_A": 0.6, "neighbours_A": {"Al": [2.68, 2.76, 2.76, 2.79, 2.79, 2.8, 2.82, 2.82, 2.82, 2.82]}, "next_atom_beyond_those_A": 3.89, "Voronoi_volume_A3": 16.9}, "nearest_atom_to_that_site_now_A": 1.99, "Ni_to_that_A": 4.45, "host_atoms_well_off_their_sites": 4, "over_the_lowest_form_eV": {"r²SCAN": 0.63}}], "lowest_form_over_the_lowest_state_of_Ni_here_eV": {"r²SCAN": 0.61, "PBEsol": 0.55, "RPBE": 0.5}, "main_hops": [{"hop": 1, "between_forms": ["C", "C"], "atoms_that_move_A": [["Ni", 0.92]], "Ni_at_the_top": {"height_A": 1.77, "neighbours_A": {"Al": [2.35, 2.36, 2.38, 2.4, 2.46, 2.47, 2.47]}, "next_atom_beyond_those_A": 3.5, "Voronoi_volume_A3": 13.2, "Bader_charge_e": -3.29, "moment_muB": 0.0}, "top_over_its_two_ends_eV": {"r²SCAN": [0.05, 0.05]}, "top_over_the_lowest_form_eV": {"r²SCAN": 0.65}}, {"hop": 2, "between_forms": ["C", "A"], "atoms_that_move_A": [["Al", 1.54], ["Al", 1.47], ["Al", 1.33], ["Ni", 1.21], ["Al", 0.96]], "Ni_at_the_top": {"height_A": 1.81, "neighbours_A": {"Al": [2.37, 2.38, 2.39, 2.4, 2.5, 2.55, 2.61, 2.89, 2.99]}, "next_atom_beyond_those_A": 3.76, "Voronoi_volume_A3": 13.3, "moment_muB": 0.0}, "top_over_its_two_ends_eV": {"r²SCAN": [0.13, 0.73]}, "top_over_the_lowest_form_eV": {"r²SCAN": 0.73}}, {"hop": 3, "between_forms": ["one that isn't listed", "one that isn't listed"], "atoms_that_move_A": [["Al", 2.54], ["Al", 2.42], ["Ni", 2.29]], "Ni_at_the_top": {"height_A": 0.73, "neighbours_A": {"Al": [2.32, 2.33, 2.36, 2.41, 2.44, 2.54, 2.54, 2.65, 3.01]}, "next_atom_beyond_those_A": 3.89, "Voronoi_volume_A3": 12.3, "Bader_charge_e": -3.69, "moment_muB": 0.0}, "top": "A saddle that converged only to 0.19 eV/Å.", "top_over_the_lowest_form_eV": {"r²SCAN": 0.82}}, {"hop": 4, "between_forms": ["D", "B"], "atoms_that_move_A": [["Ni", 2.27], ["Al", 1.11], ["Al", 1.02], ["Al", 0.88], ["Al", 0.85]], "Ni_at_the_top": {"height_A": 0.49, "neighbours_A": {"Al": [2.32, 2.33, 2.41, 2.42, 2.51, 2.55, 2.6]}, "next_atom_beyond_those_A": 2.89, "Voronoi_volume_A3": 13.1, "moment_muB": 0.0}, "top_over_its_two_ends_eV": {"r²SCAN": [0.24, 0.75]}, "top_over_the_lowest_form_eV": {"r²SCAN": 0.87}}], "lowest_route_along_[1-10]": {"hops_in_a_repeat": 4, "repeat_A": {"[1-10]": 2.82, "[11-4]": 0.0}, "highest_hop": 2, "migration_barrier_eV": {"r²SCAN": 0.73, "PBEsol": 0.56, "RPBE": 0.53}}, "lowest_route_along_[11-4]": {"hops_in_a_repeat": 10, "repeat_A": {"[1-10]": 2.82, "[11-4]": 8.47}, "highest_hop": 4, "migration_barrier_eV": {"r²SCAN": 0.87, "PBEsol": 0.7, "RPBE": 0.64}}}, {"defect": "Ni as an interstitial, or on a site beside an interstitial Al atom", "searched": {"PET-MAD": {"starts": 141, "forms": 48, "paths": 743}, "r²SCAN": {"forms": 5, "paths": 5, "further_tops_looked_at": 4}}, "forms": [{"form": "A", "Ni": {"height_A": 0.5, "neighbours_A": {"Al": [2.34, 2.37, 2.37, 2.43, 2.49, 2.49, 2.49, 2.5]}, "next_atom_beyond_those_A": 3.51, "Voronoi_volume_A3": 12.4, "from_the_nearest_Al_site_A": 2.12, "moment_muB": 0.0}, "over_the_lowest_form_eV": {"r²SCAN": 0.0}}, {"form": "B", "Ni": {"height_A": 1.26, "neighbours_A": {"Al": [2.34, 2.35, 2.46, 2.46, 2.46, 2.6, 2.61, 2.63, 2.64]}, "next_atom_beyond_those_A": 3.6, "Voronoi_volume_A3": 12.4, "from_the_nearest_Al_site_A": 0.68, "moment_muB": 0.0}, "Al_atom_farthest_off_a_site": {"height_A": 0.47, "neighbours_A": {"Ni": [2.34], "Al": [2.53, 2.56, 2.56, 2.61, 2.62, 2.78, 2.79]}, "next_atom_beyond_those_A": 3.17, "Voronoi_volume_A3": 15.0, "from_the_nearest_Al_site_A": 2.06}, "Ni_to_that_A": 2.34, "host_atoms_well_off_their_sites": 2, "over_the_lowest_form_eV": {"r²SCAN": 1.05}}], "lowest_form_over_the_lowest_state_of_Ni_here_eV": {"r²SCAN": 0.0, "PBEsol": 0.0, "RPBE": 0.0}, "main_hops": [{"hop": 1, "between_forms": ["A", "A"], "atoms_that_move_A": [["Ni", 2.82]], "Ni_at_the_top": {"height_A": 0.73, "neighbours_A": {"Al": [2.25, 2.3, 2.37, 2.42, 2.42, 2.52, 2.52]}, "next_atom_beyond_those_A": 3.42, "Voronoi_volume_A3": 13.3, "Bader_charge_e": -3.47, "moment_muB": 0.0}, "top_over_its_two_ends_eV": {"r²SCAN": [0.74, 0.74]}, "top_over_the_lowest_form_eV": {"r²SCAN": 0.74}}, {"hop": 2, "between_forms": ["one that isn't listed", "A"], "atoms_that_move_A": [["Ni", 1.7], ["Al", 1.69]], "Ni_at_the_top": {"height_A": 0.07, "neighbours_A": {"Al": [2.35, 2.38, 2.38, 2.43, 2.43, 2.69, 2.7, 2.88]}, "next_atom_beyond_those_A": 3.19, "Voronoi_volume_A3": 13.6, "moment_muB": 0.0}, "top_over_the_lowest_form_eV": {"r²SCAN": 1.5}}, {"hop": 3, "between_forms": ["A", "B"], "atoms_that_move_A": [["Ni", 2.82], ["Al", 2.15], ["Al", 1.0]], "Ni_at_the_top": {"height_A": 0.42, "neighbours_A": {"Al": [2.34, 2.35, 2.39, 2.4, 2.51, 2.63, 2.68]}, "next_atom_beyond_those_A": 3.29, "Voronoi_volume_A3": 14.0, "moment_muB": -0.0}, "top_over_its_two_ends_eV": {"r²SCAN": [1.53, 0.48]}, "top_over_the_lowest_form_eV": {"r²SCAN": 1.53}}], "lowest_route_along_[1-10]": {"hops_in_a_repeat": 1, "repeat_A": {"[1-10]": 2.82, "[11-4]": 0.0}, "highest_hop": 1, "migration_barrier_eV": {"r²SCAN": 0.74, "PBEsol": 0.64, "RPBE": 0.6}}, "lowest_route_along_[11-4]": {"hops_in_a_repeat": 8, "repeat_A": {"[1-10]": 2.82, "[11-4]": 8.47}, "highest_hop": 3, "migration_barrier_eV": {"r²SCAN": 1.53, "PBEsol": 1.28, "RPBE": 1.19}}}], "result": {"in the perfect crystal": {"carried_in_r²SCAN_by": "Ni in place of Al, with one Al vacancy", "activation_energy_eV": {"r²SCAN": 1.75, "PBEsol": 1.63, "RPBE": 1.44}}, "along [1-10]": {"carried_in_r²SCAN_by": "Ni as an interstitial, or on a site beside an interstitial Al atom", "activation_energy_eV": {"r²SCAN": 0.74, "PBEsol": 0.64, "RPBE": 0.6}}, "along [11-4]": {"carried_in_r²SCAN_by": "Ni in place of Al, with one Al vacancy", "activation_energy_eV": {"r²SCAN": 1.48, "PBEsol": 1.25, "RPBE": 1.14}}, "segregation_energy_eV_negative_if_bound": {"r²SCAN": -0.76, "PBEsol": -0.81, "RPBE": -0.67}, "easiest_top_over_the_lowest_state_in_the_perfect_crystal_eV": {"r²SCAN": -0.02, "PBEsol": -0.16, "RPBE": -0.08}, "easiest_direction_less_the_perfect_crystal_eV": {"r²SCAN": -1.01, "PBEsol": -0.98, "RPBE": -0.85}, "agreement": "The methods agree on the sign. In r²SCAN, PBEsol and RPBE the activation energy is lower along the boundary. They span 0.16 eV, or 16% of the largest.", "with_the_segregation_energy_counted": {"about": "That difference plus the segregation energy is the change in the activation energy of the flux of Ni, while it's dilute and in equilibrium with the perfect crystal. A strongly bound one soon fills its sites, and then gains less.", "easiest_direction_less_the_perfect_crystal_eV": {"r²SCAN": -1.77, "PBEsol": -1.79, "RPBE": -1.52}, "agreement": "The methods agree on the sign. In r²SCAN, PBEsol and RPBE that flux has a lower activation energy along the boundary. They span 0.27 eV, or 15% of the largest."}, "log10_rates": {"about": "The common logarithm of (kT/h) exp(−E/kT), per second, with that activation energy as E. The prefactor is assumed, and entropies and correlation are left out, so it may be off by a few powers of ten.", "at_100_C": {"easiest direction": {"r²SCAN": 2.9, "PBEsol": 4.2, "RPBE": 4.8, "spread": 1.9}, "perfect crystal": {"r²SCAN": -10.7, "PBEsol": -9.1, "RPBE": -6.6, "spread": 4.1}}, "at_400_C": {"easiest direction": {"r²SCAN": 7.6, "PBEsol": 8.4, "RPBE": 8.7, "spread": 1.1}, "perfect crystal": {"r²SCAN": 0.0, "PBEsol": 0.9, "RPBE": 2.4, "spread": 2.4}}}}, "structures": {"of": "Ni as an interstitial, or on a site beside an interstitial Al atom, at the boundary, relaxed in r²SCAN", "cell_A": [[5.6493, 8.4739, 0.0], [-5.6493, 8.4739, 0.0], [0.0, 0.0, 27.4656]], "boundary_at_z_A": 13.73, "symbols": "Al Al Al Al Al Al Al Al Al Al Al Al Al Al Al Al Al Al Al Al Al Al Al Al Al Al Al Al Al Al Al Al Al Al Al Al Al Al Al Al Al Al Al Al Al Al Al Al Al Al Al Al Al Al Al Al Al Al Al Al Al Al Al Al Al Al Al Al Al Al Al Al Al Al Al Al Al Al Al Al Al Al Al Al Al Al Al Al Al Al Al Al Al Al Al Al Al Al Al Al Al Al Al Al Al Al Al Al Al Al Al Al Al Al Al Al Al Al Al Al Al Al Al Al Al Al Al Al Al Al Al Al Al Al Al Al Al Al Al Al Al Al Al Al Al Al Al Al Al Al Al Al Al Al Al Al Al Al Al Al Ni", "lowest_form_A": [[-1.41, 13.68, 0.6], [-2.82, 15.96, 1.24], [-1.41, 9.91, 1.79], [-2.82, 14.15, 25.67], [-1.41, 11.72, 26.23], [-2.82, 9.44, 26.87], [1.41, 5.2, 0.6], [0.0, 7.48, 1.24], [1.41, 1.44, 1.79], [0.0, 5.68, 25.67], [1.41, 3.25, 26.23], [0.0, 0.96, 26.87], [1.41, 13.68, 0.6], [0.0, 15.96, 1.24], [1.41, 9.91, 1.79], [0.0, 14.15, 25.67], [1.41, 11.72, 26.23], [0.0, 9.44, 26.87], [4.24, 13.68, 0.6], [2.82, 15.96, 1.24], [4.24, 9.91, 1.79], [2.82, 14.15, 25.67], [4.24, 11.72, 26.23], [2.82, 9.44, 26.87], [-2.82, 12.22, 2.5], [-1.41, 14.58, 3.23], [-2.82, 8.48, 3.84], [-1.41, 10.82, 4.52], [-2.82, 13.16, 5.19], [-1.41, 15.53, 5.84], [-2.83, 9.41, 6.51], [-1.42, 11.77, 7.19], [-2.83, 14.1, 7.86], [-1.42, 16.46, 8.45], [-2.82, 10.36, 9.18], [-1.42, 12.7, 9.9], [-2.84, 15.07, 10.47], [-1.42, 8.96, 11.18], [-2.83, 11.27, 11.94], [-1.42, 13.75, 12.52], [-1.41, 11.77, 14.33], [-2.82, 9.48, 14.96], [-1.42, 15.47, 15.52], [-2.82, 13.2, 16.27], [-1.42, 10.84, 16.99], [-2.82, 16.93, 17.6], [-1.41, 14.61, 18.28], [-2.82, 12.27, 18.95], [-1.41, 9.89, 19.6], [-2.83, 16.01, 20.28], [-1.41, 13.66, 20.95], [-2.82, 11.31, 21.61], [-1.41, 8.94, 22.27], [-2.83, 15.07, 22.95], [-1.41, 12.73, 23.63], [-2.82, 10.35, 24.22], [-1.41, 16.46, 24.96], [-0.0, 3.74, 2.5], [1.41, 6.1, 3.24], [0.0, 0.01, 3.84], [1.41, 2.34, 4.51], [-0.0, 4.68, 5.19], [1.41, 7.06, 5.85], [0.0, 0.94, 6.51], [1.41, 3.29, 7.18], [-0.01, 5.62, 7.85], [1.4, 8.0, 8.49], [0.01, 1.89, 9.17], [1.41, 4.21, 9.88], [-0.02, 6.58, 10.46], [1.44, 0.48, 11.14], [0.01, 2.77, 11.94], [1.4, 5.24, 12.49], [0.0, 7.53, 13.1], [1.46, 3.32, 14.36], [0.06, 1.0, 15.07], [1.42, 7.03, 15.5], [0.0, 4.74, 16.25], [1.42, 2.39, 17.0], [0.0, 8.47, 17.57], [1.41, 6.14, 18.26], [0.0, 3.8, 18.95], [1.41, 1.42, 19.61], [-0.0, 7.54, 20.26], [1.41, 5.19, 20.94], [0.0, 2.84, 21.6], [1.41, 0.46, 22.27], [-0.0, 6.59, 22.94], [1.41, 4.26, 23.63], [0.0, 1.88, 24.22], [1.41, 7.98, 24.96], [0.0, 12.22, 2.5], [1.42, 14.58, 3.24], [-0.0, 8.48, 3.84], [1.41, 10.82, 4.51], [0.0, 13.16, 5.19], [1.41, 15.53, 5.85], [-0.0, 9.41, 6.51], [1.41, 11.76, 7.18], [0.0, 14.1, 7.86], [1.41, 16.48, 8.49], [-0.02, 10.37, 9.17], [1.4, 12.68, 9.88], [0.0, 15.07, 10.47], [1.37, 8.95, 11.14], [-0.0, 11.27, 11.94], [1.41, 13.71, 12.49], [-0.01, 16.07, 13.1], [1.37, 11.8, 14.36], [-0.01, 9.48, 14.96], [1.4, 15.5, 15.5], [-0.01, 13.2, 16.27], [1.4, 10.86, 17.0], [-0.01, 16.93, 17.6], [1.41, 14.62, 18.26], [-0.01, 12.27, 18.95], [1.41, 9.89, 19.61], [0.0, 16.01, 20.28], [1.41, 13.67, 20.94], [0.0, 11.31, 21.61], [1.41, 8.94, 22.27], [0.0, 15.06, 22.95], [1.41, 12.73, 23.63], [0.0, 10.35, 24.22], [1.41, 16.46, 24.96], [2.82, 12.22, 2.5], [4.24, 14.58, 3.24], [2.82, 8.49, 3.83], [4.24, 10.82, 4.52], [2.83, 13.16, 5.19], [4.24, 15.53, 5.85], [2.82, 9.41, 6.5], [4.23, 11.76, 7.2], [2.82, 14.1, 7.85], [4.23, 16.48, 8.5], [2.81, 10.37, 9.17], [4.23, 12.66, 9.9], [2.83, 15.06, 10.46], [4.23, 8.91, 11.01], [2.81, 11.24, 11.94], [4.23, 13.71, 12.5], [2.81, 16.0, 13.1], [4.24, 11.8, 14.36], [2.76, 9.48, 15.07], [4.23, 15.52, 15.49], [2.82, 13.21, 16.25], [4.23, 10.87, 17.03], [2.82, 16.94, 17.57], [4.24, 14.62, 18.25], [2.82, 12.27, 18.95], [4.24, 9.89, 19.62], [2.82, 16.01, 20.26], [4.24, 13.66, 20.94], [2.82, 11.31, 21.6], [4.24, 8.94, 22.27], [2.83, 15.07, 22.94], [4.24, 12.73, 23.63], [2.82, 10.35, 24.22], [4.24, 16.46, 24.96], [-2.83, 16.07, 13.1], [-1.41, 18.12, 13.23]], "top_of_the_easiest_route_A": [[-1.41, 13.68, 0.6], [-2.82, 15.96, 1.24], [-1.41, 9.91, 1.79], [-2.82, 14.15, 25.67], [-1.41, 11.72, 26.23], [-2.82, 9.44, 26.87], [1.41, 5.2, 0.6], [0.0, 7.48, 1.24], [1.41, 1.44, 1.79], [0.0, 5.68, 25.67], [1.41, 3.25, 26.23], [0.0, 0.96, 26.87], [1.41, 13.68, 0.6], [0.0, 15.96, 1.24], [1.41, 9.91, 1.79], [0.0, 14.15, 25.67], [1.41, 11.72, 26.23], [0.0, 9.44, 26.87], [4.24, 13.68, 0.6], [2.82, 15.96, 1.24], [4.24, 9.91, 1.79], [2.82, 14.15, 25.67], [4.24, 11.72, 26.23], [2.82, 9.44, 26.87], [-2.83, 12.23, 2.5], [-1.41, 14.6, 3.24], [-2.83, 8.51, 3.84], [-1.42, 10.84, 4.52], [-2.82, 13.2, 5.18], [-1.42, 15.59, 5.85], [-2.83, 9.46, 6.52], [-1.42, 11.81, 7.19], [-2.82, 14.19, 7.83], [-1.42, 16.55, 8.52], [-2.84, 10.42, 9.19], [-1.41, 12.77, 9.86], [-2.82, 15.14, 10.5], [-1.43, 9.02, 11.22], [-2.82, 11.37, 11.85], [-1.42, 13.73, 12.52], [-1.44, 11.65, 14.28], [-2.81, 9.36, 15.04], [-1.44, 15.37, 15.55], [-2.85, 13.09, 16.2], [-1.41, 10.76, 16.99], [-2.83, 16.84, 17.6], [-1.42, 14.5, 18.26], [-2.83, 12.19, 18.94], [-1.42, 9.81, 19.61], [-2.83, 15.94, 20.27], [-1.42, 13.6, 20.94], [-2.83, 11.26, 21.6], [-1.41, 8.89, 22.27], [-2.83, 15.03, 22.94], [-1.41, 12.7, 23.62], [-2.82, 10.33, 24.22], [-1.42, 16.44, 24.96], [0.0, 3.75, 2.5], [1.41, 6.12, 3.24], [0.0, 0.04, 3.83], [1.41, 2.37, 4.51], [-0.0, 4.72, 5.19], [1.41, 7.12, 5.85], [-0.01, 0.99, 6.51], [1.41, 3.35, 7.17], [-0.01, 5.72, 7.84], [1.4, 8.07, 8.54], [-0.01, 1.98, 9.12], [1.45, 4.34, 9.8], [-0.01, 6.65, 10.5], [1.4, 0.56, 11.2], [-0.01, 3.16, 11.66], [1.42, 5.28, 12.56], [-0.01, 7.55, 13.12], [1.38, 3.07, 14.22], [-0.0, 0.79, 15.23], [1.39, 6.93, 15.52], [-0.0, 4.6, 16.15], [1.42, 2.28, 17.0], [-0.0, 8.37, 17.59], [1.4, 6.03, 18.24], [-0.01, 3.71, 18.92], [1.41, 1.34, 19.62], [-0.0, 7.46, 20.27], [1.41, 5.12, 20.94], [-0.0, 2.78, 21.6], [1.41, 0.42, 22.28], [-0.0, 6.55, 22.94], [1.41, 4.23, 23.62], [0.0, 1.86, 24.22], [1.41, 7.97, 24.96], [-0.0, 12.23, 2.5], [1.41, 14.6, 3.24], [-0.0, 8.51, 3.84], [1.41, 10.84, 4.52], [-0.0, 13.19, 5.19], [1.41, 15.59, 5.85], [-0.01, 9.46, 6.53], [1.4, 11.81, 7.19], [-0.01, 14.18, 7.84], [1.4, 16.56, 8.52], [-0.01, 10.42, 9.2], [1.39, 12.77, 9.86], [-0.01, 15.11, 10.48], [1.41, 9.02, 11.23], [-0.01, 11.34, 11.9], [1.4, 13.74, 12.52], [-0.01, 15.94, 13.19], [1.44, 11.65, 14.29], [-0.0, 9.4, 15.01], [1.43, 15.37, 15.54], [-0.0, 13.08, 16.22], [1.4, 10.76, 17.0], [-0.0, 16.81, 17.69], [1.41, 14.5, 18.25], [-0.0, 12.19, 18.94], [1.41, 9.81, 19.61], [-0.0, 15.93, 20.3], [1.41, 13.6, 20.94], [-0.0, 11.26, 21.6], [1.41, 8.89, 22.27], [-0.0, 15.02, 22.96], [1.41, 12.7, 23.62], [0.0, 10.33, 24.22], [1.41, 16.45, 24.96], [2.82, 12.23, 2.5], [4.24, 14.6, 3.24], [2.82, 8.51, 3.84], [4.23, 10.84, 4.52], [2.82, 13.2, 5.19], [4.23, 15.59, 5.85], [2.82, 9.46, 6.52], [4.22, 11.82, 7.17], [2.8, 14.19, 7.83], [4.22, 16.55, 8.54], [2.82, 10.42, 9.19], [4.18, 12.81, 9.8], [2.8, 15.14, 10.5], [4.23, 9.04, 11.2], [2.8, 11.37, 11.85], [4.21, 13.76, 12.57], [2.81, 16.0, 13.14], [4.26, 11.55, 14.22], [2.81, 9.36, 15.04], [4.25, 15.4, 15.51], [2.84, 13.08, 16.2], [4.22, 10.76, 17.0], [2.82, 16.84, 17.6], [4.24, 14.5, 18.24], [2.82, 12.18, 18.94], [4.23, 9.82, 19.62], [2.82, 15.94, 20.27], [4.24, 13.6, 20.94], [2.82, 11.26, 21.6], [4.24, 8.89, 22.28], [2.82, 15.03, 22.94], [4.24, 12.7, 23.62], [2.82, 10.33, 24.22], [4.24, 16.45, 24.96], [-2.84, 16.0, 13.14], [-0.01, 18.3, 13.0]]}, "notes_on_the_results": {"doubts": ["For Ni in place of Al, with one Al vacancy, at the boundary: at its highest point along [11-4] the two sides have sheared by 0.5 Å, which one defect couldn't do to a wide boundary, so that barrier may depend on the cell's width."]}, "run_times": ["search for forms and paths on the learned potential PET-MAD, 20 runs (107 to 161 atoms): 2 to 1,149 s each on 8 vCPUs (AMD EPYC, Intel Xeon).", "search for forms and paths on the learned potential PET-MAD, 2 runs (159 to 161 atoms): 6,481 to 7,516 s each on 16 vCPUs (AMD EPYC).", "r²SCAN relaxations of forms, paths and saddles in the DFT code, 45 runs (107 to 161 atoms): 95 to 3,200 s each on 8 vCPUs (AMD EPYC, Intel Xeon).", "r²SCAN single point, with a search for lower electronic states, in the DFT code, 6 runs (160 to 161 atoms): 130 to 257 s each on 32 vCPUs (AMD EPYC, Intel Xeon).", "PBEsol stresses of the perfect crystal, for its lattice, in the DFT code (1 atoms): 4 s on 16 vCPUs (AMD EPYC).", "PBEsol single point, with a search for lower electronic states, in the DFT code, 10 runs (107 to 161 atoms): 13 to 33 s each on one H100.", "RPBE stresses of the perfect crystal, for its lattice, in the DFT code (1 atoms): 4 s on 16 vCPUs (AMD EPYC).", "RPBE single point, with a search for lower electronic states, in the DFT code, 11 runs (107 to 161 atoms): 14 to 23 s each on one H100.", "r²SCAN relaxations of forms, paths and saddles in the DFT code, in which at least one calculation stopped for want of memory, 2 runs: 7,127 to 10,666 s each on 8 vCPUs (Intel Xeon).", "r²SCAN relaxations of forms, paths and saddles in the DFT code, 2 runs (159 atoms): 5,847 to 7,297 s each on 16 vCPUs (Intel Xeon).", "r²SCAN single point, with a search for lower electronic states, in the DFT code, 9 runs (108 to 159 atoms): 22 to 38 s each on one H100.", "r²SCAN single point, with a search for lower electronic states, in the DFT code, 6 runs (107 to 160 atoms): 15 to 22 s each on one H200.", "PBEsol single point, with a search for lower electronic states, in the DFT code, 6 runs (107 to 160 atoms): 12 to 16 s each on one H200.", "RPBE single point, with a search for lower electronic states, in the DFT code (160 atoms): 80 s on 16 vCPUs (AMD EPYC).", "RPBE single point, with a search for lower electronic states, in the DFT code, 4 runs (107 to 109 atoms): 12 to 20 s each on one H200.", "r²SCAN single point, with a search for lower electronic states, in the DFT code (108 atoms): 136 s on 8 vCPUs (AMD EPYC).", "PBEsol single point, with a search for lower electronic states, in the DFT code (108 atoms): 45 s on 8 vCPUs (AMD EPYC).", "RPBE single point, with a search for lower electronic states, in the DFT code (108 atoms): 45 s on 8 vCPUs (AMD EPYC)."]}